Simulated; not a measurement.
{"formula": "Ca2YVO6", "space_group": "P2_1/c", "property": "effective masses", "method": {"name": "r²SCAN without spin–orbit coupling or phonons, as the bare bands' conductivity masses, averaged over each edge's carriers at 300 K", "program": "The DFT code and BoltzTraP2 26.3.1", "known_error": "We have no test on bands as narrow as its holes', whose masses depend strongly on the functional, and whose real carriers often hop as small polarons, while in our tests the electrons' masses of 12 semiconductors were 8% off HSE06's."}, "notes": ["A carrier's mass is the harmonic mean over directions.", "The distance to the next band is the least at one k-point, among the states within 0.1 eV of the edge.", "Coordinates of k are in the reciprocal axes of the conventional cell.", "The remaining notes are on the crystal's structure and ground state.", "In our tests on thirteen oxides of pentavalent V, the gap in r²SCAN was from 13% narrower than the measured one to 30% wider, and more often wider."], "values": {"electron_mass_mₑ": 1.5, "electron_masses_by_direction_mₑ": {"along b": 1.2, "at 16° from a": 1.5, "at 16° from the normal to the ab plane": 1.8}, "electron_density_of_states_mass_mₑ": 2.4, "effective_density_of_conduction_states_at_300_K_per_cm3": 9.5e+19, "conduction_bottom_at": "Γ", "distance_to_the_next_conduction_band_eV": 0.0, "hole_mass_mₑ": 4.9, "hole_masses_by_direction_mₑ": {"at 15° from the normal to the ab plane": 2.8, "along b": 6.7, "at 15° from a": 9.5}, "hole_density_of_states_mass_mₑ": 13, "effective_density_of_valence_states_at_300_K_per_cm3": 1.1e+21, "valence_top_at": "zone-boundary point k = (0.5, 0, 0)", "distance_to_the_next_valence_band_eV": 0.0}, "structure": {"cell": {"a": 5.474, "b": 5.692, "c": 9.544, "beta": 124.45}, "sites": [["Ca", "4e", 0.264, 0.0557, 0.7481], ["Y", "2a", 0, 0, 0], ["V", "2d", 0.5, 0, 0.5], ["O", "4e", 0.1702, 0.0392, 0.2732], ["O", "4e", 0.2727, 0.6815, 0.05], ["O", "4e", 0.3837, 0.2238, 0.0601]], "relaxed_in": "r²SCAN", "starting_structure": "a guess, made by putting other elements into a known structure and scaling its cell"}, "ground_state": {"method": "r²SCAN", "program": "dft", "energy_above_hull_meV_per_atom": 111, "magnetic_order": "none"}, "run_times": {"this_property": ["r²SCAN single point with band energies, 6 runs (20 atoms, 36 k-points): from 11 s (bands at 67 k-points) to 28 s (bands at 320 k-points) on 16 vCPUs (AMD EPYC), summing to 1.7 min.", "BoltzTraP2, band interpolation and Boltzmann transport (20 atoms, 15 bands, 701 irreducible k-points): 51 s on 4 vCPUs (AMD EPYC).", "Together these used 31 vCPU-minutes."]}}